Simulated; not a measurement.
{"formula": "FrNa2Cu3P2", "space_group": "R-3m", "property": "band gap", "method": {"name": "HSE06, without phonons or spin–orbit coupling, but for the values that name the coupling", "program": "dft", "known_error": "In our tests on 80 compounds of Cu or Ag, HSE06 missed the measured gap by 0.35 eV on average, and was usually too narrow."}, "notes": ["The change that spin–orbit coupling makes to the gap is from HSE06 made self-consistent with it.", "Coordinates of k are in the reciprocal axes of the conventional cell.", "The remaining notes are on the crystal's structure and ground state.", "Nearly all the compounds of Fr from which the hull is built are copies of like elements' compounds, so a missing competing phase is likelier than usual."], "structure": {"cell": {"a": 5.208, "c": 24.15}, "sites": [["Fr", "3a", 0, 0, 0], ["Na", "6c", 0, 0, 0.4333], ["Cu", "9d", 0.5, 0, 0.5], ["P", "6c", 0, 0, 0.236]], "relaxed_in": "r²SCAN", "starting_structure": "a guess, made by putting other elements into another crystal's structure, with its cell estimated from like compounds, by learned potentials and a fit to DFT's volumes"}, "values": {"band_gap_eV": 1.16, "gap_type": "direct", "valence_top_at": "zone-boundary point k = (0, 0, 1.5)", "conduction_bottom_at": "zone-boundary point k = (0, 0, 1.5)", "least_direct_gap_eV": 1.16, "band_gap_with_spin_orbit_eV": 1.14, "least_direct_gap_with_spin_orbit_eV": 1.14}, "ground_state": {"method": "r²SCAN", "program": "dft", "energy_above_hull_meV_per_atom": 0, "band_gap_eV": 0.56, "band_gap_with_spin_orbit_eV": 0.54, "magnetic_order": "none"}, "run_times": {"this_property": ["HSE06 single point with band energies, 2 runs (8 atoms, bands at 1 k-point): 11 s (25 k-points) and 26 s (108 k-points) on 16 vCPUs (Intel Xeon).", "HSE06+SOC single point with band energies (8 atoms, 25 k-points, bands at 1 k-point): 2.5 min on 32 vCPUs (Intel Xeon).", "Together these used 88 vCPU-minutes."]}}